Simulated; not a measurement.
{"series": "Diffusion of the Ni vacancy along grain boundaries of NiAl (CsCl type)", "what_changes": "the boundary", "about": "These values are gathered from the members' own records, and the series may have further members that aren't given here. A pair of members is compared in the methods that have both. The methods disagree on it if two put it in opposite orders, each by more than any stated margin, and it's otherwise too close to tell if one is within that margin. Signs are counted likewise. A percentage is null where the mean size is within the margin. Agreement between methods doesn't show that they're right.", "quantities": [{"quantity": "migration barrier in the easiest direction, in eV", "methods_and_checks": ["r²SCAN forms and saddles in the DFT code, from a learned potential's search, with the other methods as single points on those structures, scaled to their own lattices. They're at 0 K, with one defect in a small periodic cell. Each migration barrier counts from the lowest state in its own cell, so a boundary that binds the mover can have a higher one than the crystal and still carry more. A migration barrier leaves out the cost of forming the defect. Antisites weren't sought beside a guest, while one of the host's own defects stands for any small group that was found with that atom less or more. Too few measurements could be compared to pass or fail our migration barriers in conducting compounds. The mean error of r²SCAN was 1.56 eV for 3 loosely measured activation energies of guests in films of TiN (205% of their size, with all of ours too high). Such measurements disagree widely, and a film may have open gaps between its grains."], "members": [{"member": "Σ3 (112)[1-10] symmetric tilt boundary", "note": "For the Ni vacancy, at the boundary: in this narrow cell it can travel through its periodic image, by a closed row of displaced atoms or by leaving a part of itself behind, which is no lone defect's route. Such forms, and the hops whose proposed paths do so, were set aside. ", "r²SCAN": 2.31, "PBEsol": 2.2, "RPBE": 1.97}, {"member": "Σ3 (111)[1-10] symmetric tilt boundary", "r²SCAN": 2.25, "PBEsol": 2.2, "RPBE": 1.97}, {"member": "Σ7 (321)[-111] symmetric tilt boundary", "r²SCAN": 1.74, "PBEsol": 1.62, "RPBE": 1.48}, {"member": "Σ5 (210)[001] symmetric tilt boundary", "r²SCAN": 0.37, "PBEsol": 0.29, "RPBE": 0.3}, {"member": "Σ9 (221)[1-10] symmetric tilt boundary", "r²SCAN": 1.78, "PBEsol": 1.71, "RPBE": 1.54}, {"member": "Σ5 (310)[001] symmetric tilt boundary", "r²SCAN": 1.31, "PBEsol": 1.23, "RPBE": 1.11}], "agreement": {"margin": 0.05, "all methods": {"on_each_member's_sign": {"agree": 6, "disagree": 0}, "on_each_pair's_order": {"agree": 13, "disagree": 0, "too_close_to_tell": 2}}, "PBEsol against r²SCAN": {"on_each_member's_sign": {"agree": 6, "disagree": 0}, "on_each_pair's_order": {"agree": 13, "disagree": 0, "too_close_to_tell": 2}, "mean_difference": -0.085, "mean_absolute_difference_as_percent_of_the_mean_size": 5.2, "mean_absolute_difference_in_changes_between_members_as_percent_of_their_mean_size": 3.7}, "RPBE against r²SCAN": {"on_each_member's_sign": {"agree": 6, "disagree": 0}, "on_each_pair's_order": {"agree": 13, "disagree": 0, "too_close_to_tell": 2}, "mean_difference": -0.232, "mean_absolute_difference_as_percent_of_the_mean_size": 14.2, "mean_absolute_difference_in_changes_between_members_as_percent_of_their_mean_size": 12.8}}}, {"quantity": "segregation energy of the lowest state, in eV (negative where it's bound)", "methods_and_checks": ["r²SCAN forms and saddles in the DFT code, from a learned potential's search, with the other methods as single points on those structures, scaled to their own lattices. They're at 0 K, with one defect in a small periodic cell. Each migration barrier counts from the lowest state in its own cell, so a boundary that binds the mover can have a higher one than the crystal and still carry more. A migration barrier leaves out the cost of forming the defect. Antisites weren't sought beside a guest, while one of the host's own defects stands for any small group that was found with that atom less or more. Too few measurements could be compared to pass or fail our migration barriers in conducting compounds. The mean error of r²SCAN was 1.56 eV for 3 loosely measured activation energies of guests in films of TiN (205% of their size, with all of ours too high). Such measurements disagree widely, and a film may have open gaps between its grains. "], "members": [{"member": "Σ3 (112)[1-10] symmetric tilt boundary", "note": "For the Ni vacancy, at the boundary: in this narrow cell it can travel through its periodic image, by a closed row of displaced atoms or by leaving a part of itself behind, which is no lone defect's route. Such forms, and the hops whose proposed paths do so, were set aside. ", "r²SCAN": -0.01, "PBEsol": -0.01, "RPBE": -0.01}, {"member": "Σ3 (111)[1-10] symmetric tilt boundary", "r²SCAN": -0.2, "PBEsol": -0.19, "RPBE": -0.19}, {"member": "Σ7 (321)[-111] symmetric tilt boundary", "r²SCAN": -0.09, "PBEsol": -0.05, "RPBE": -0.04}, {"member": "Σ5 (210)[001] symmetric tilt boundary", "r²SCAN": -0.04, "PBEsol": -0.03, "RPBE": -0.05}, {"member": "Σ9 (221)[1-10] symmetric tilt boundary", "r²SCAN": -0.11, "PBEsol": -0.12, "RPBE": -0.13}, {"member": "Σ5 (310)[001] symmetric tilt boundary", "r²SCAN": -0.07, "PBEsol": -0.07, "RPBE": -0.06}], "agreement": {"margin": 0.05, "all methods": {"on_each_member's_sign": {"agree": 3, "disagree": 0, "too_close_to_tell": 3}, "on_each_pair's_order": {"agree": 7, "disagree": 0, "too_close_to_tell": 8}}, "PBEsol against r²SCAN": {"on_each_member's_sign": {"agree": 3, "disagree": 0, "too_close_to_tell": 3}, "on_each_pair's_order": {"agree": 8, "disagree": 0, "too_close_to_tell": 7}, "mean_difference": 0.00833, "mean_absolute_difference_as_percent_of_the_mean_size": 13.5, "mean_absolute_difference_in_changes_between_members_as_percent_of_their_mean_size": 24.6}, "RPBE against r²SCAN": {"on_each_member's_sign": {"agree": 3, "disagree": 0, "too_close_to_tell": 3}, "on_each_pair's_order": {"agree": 7, "disagree": 0, "too_close_to_tell": 8}, "mean_difference": 0.00667, "mean_absolute_difference_as_percent_of_the_mean_size": 19.2, "mean_absolute_difference_in_changes_between_members_as_percent_of_their_mean_size": 35.6}}}, {"quantity": "migration barrier in the easiest direction less the perfect crystal's, in eV", "methods_and_checks": ["r²SCAN forms and saddles in the DFT code, from a learned potential's search, with the other methods as single points on those structures, scaled to their own lattices. They're at 0 K, with one defect in a small periodic cell. Each migration barrier counts from the lowest state in its own cell, so a boundary that binds the mover can have a higher one than the crystal and still carry more. A migration barrier leaves out the cost of forming the defect. Antisites weren't sought beside a guest, while one of the host's own defects stands for any small group that was found with that atom less or more. Too few measurements could be compared to pass or fail our migration barriers in conducting compounds. The mean error of r²SCAN was 1.56 eV for 3 loosely measured activation energies of guests in films of TiN (205% of their size, with all of ours too high). Such measurements disagree widely, and a film may have open gaps between its grains."], "members": [{"member": "Σ3 (112)[1-10] symmetric tilt boundary", "note": "For the Ni vacancy, at the boundary: in this narrow cell it can travel through its periodic image, by a closed row of displaced atoms or by leaving a part of itself behind, which is no lone defect's route. Such forms, and the hops whose proposed paths do so, were set aside. ", "r²SCAN": -0.48, "PBEsol": -0.45, "RPBE": -0.4}, {"member": "Σ3 (111)[1-10] symmetric tilt boundary", "r²SCAN": -0.54, "PBEsol": -0.44, "RPBE": -0.41}, {"member": "Σ7 (321)[-111] symmetric tilt boundary", "r²SCAN": -1.05, "PBEsol": -1.02, "RPBE": -0.9}, {"member": "Σ5 (210)[001] symmetric tilt boundary", "r²SCAN": -2.42, "PBEsol": -2.35, "RPBE": -2.08}, {"member": "Σ9 (221)[1-10] symmetric tilt boundary", "r²SCAN": -1.02, "PBEsol": -0.93, "RPBE": -0.84}, {"member": "Σ5 (310)[001] symmetric tilt boundary", "r²SCAN": -1.48, "PBEsol": -1.41, "RPBE": -1.27}], "agreement": {"margin": 0.05, "all methods": {"on_each_member's_sign": {"agree": 6, "disagree": 0}, "on_each_pair's_order": {"agree": 13, "disagree": 0, "too_close_to_tell": 2}}, "PBEsol against r²SCAN": {"on_each_member's_sign": {"agree": 6, "disagree": 0}, "on_each_pair's_order": {"agree": 13, "disagree": 0, "too_close_to_tell": 2}, "mean_difference": 0.065, "mean_absolute_difference_as_percent_of_the_mean_size": 5.6, "mean_absolute_difference_in_changes_between_members_as_percent_of_their_mean_size": 4.2}, "RPBE against r²SCAN": {"on_each_member's_sign": {"agree": 6, "disagree": 0}, "on_each_pair's_order": {"agree": 13, "disagree": 0, "too_close_to_tell": 2}, "mean_difference": 0.182, "mean_absolute_difference_as_percent_of_the_mean_size": 15.6, "mean_absolute_difference_in_changes_between_members_as_percent_of_their_mean_size": 12.5}}}, {"quantity": "activation energy of that mover's dilute flux in the easiest direction less the perfect crystal's, in eV (with the segregation energy counted)", "methods_and_checks": ["r²SCAN forms and saddles in the DFT code, from a learned potential's search, with the other methods as single points on those structures, scaled to their own lattices. They're at 0 K, with one defect in a small periodic cell. Each migration barrier counts from the lowest state in its own cell, so a boundary that binds the mover can have a higher one than the crystal and still carry more. A migration barrier leaves out the cost of forming the defect. Antisites weren't sought beside a guest, while one of the host's own defects stands for any small group that was found with that atom less or more. Too few measurements could be compared to pass or fail our migration barriers in conducting compounds. The mean error of r²SCAN was 1.56 eV for 3 loosely measured activation energies of guests in films of TiN (205% of their size, with all of ours too high). Such measurements disagree widely, and a film may have open gaps between its grains. "], "members": [{"member": "Σ3 (112)[1-10] symmetric tilt boundary", "note": "For the Ni vacancy, at the boundary: in this narrow cell it can travel through its periodic image, by a closed row of displaced atoms or by leaving a part of itself behind, which is no lone defect's route. Such forms, and the hops whose proposed paths do so, were set aside. ", "r²SCAN": -0.49, "PBEsol": -0.46, "RPBE": -0.41}, {"member": "Σ3 (111)[1-10] symmetric tilt boundary", "r²SCAN": -0.74, "PBEsol": -0.63, "RPBE": -0.59}, {"member": "Σ7 (321)[-111] symmetric tilt boundary", "r²SCAN": -1.14, "PBEsol": -1.07, "RPBE": -0.94}, {"member": "Σ5 (210)[001] symmetric tilt boundary", "r²SCAN": -2.46, "PBEsol": -2.38, "RPBE": -2.13}, {"member": "Σ9 (221)[1-10] symmetric tilt boundary", "r²SCAN": -1.13, "PBEsol": -1.05, "RPBE": -0.97}, {"member": "Σ5 (310)[001] symmetric tilt boundary", "r²SCAN": -1.55, "PBEsol": -1.47, "RPBE": -1.32}], "agreement": {"margin": 0.05, "all methods": {"on_each_member's_sign": {"agree": 6, "disagree": 0}, "on_each_pair's_order": {"agree": 14, "disagree": 0, "too_close_to_tell": 1}}, "PBEsol against r²SCAN": {"on_each_member's_sign": {"agree": 6, "disagree": 0}, "on_each_pair's_order": {"agree": 14, "disagree": 0, "too_close_to_tell": 1}, "mean_difference": 0.075, "mean_absolute_difference_as_percent_of_the_mean_size": 6.0, "mean_absolute_difference_in_changes_between_members_as_percent_of_their_mean_size": 3.5}, "RPBE against r²SCAN": {"on_each_member's_sign": {"agree": 6, "disagree": 0}, "on_each_pair's_order": {"agree": 14, "disagree": 0, "too_close_to_tell": 1}, "mean_difference": 0.192, "mean_absolute_difference_as_percent_of_the_mean_size": 15.3, "mean_absolute_difference_in_changes_between_members_as_percent_of_their_mean_size": 12.4}}}]}